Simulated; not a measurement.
{"formula": "MoRu2", "space_group": "P6_3/mmc", "property": "plasma frequency and Fermi velocity", "method": {"name": "r²SCAN", "program": "The DFT code and BoltzTraP2 26.3.1", "known_error": "In our tests on 28 metals, its plasma frequencies missed the measured ones by 13% in the median and were mostly too high, most of all in the magnets Fe and FeSn, at 1.7 and 2.6 times the measured."}, "notes": ["BoltzTraP2 interpolated the bands from 4131 irreducible k-points. The sums over the Fermi surface are at 300 K, without spin–orbit coupling. The plasma frequency is Drude's, unscreened. All electrons are taken to have one mean free path λ, which isn't calculated. Correlations that make electrons heavier are left out."], "caution": "The crystal's structure or ground state is in some doubt; see the notes after the results.", "structure": {"cell": {"a": 5.055, "c": 8.008}, "sites": [["Mo", "4f", "1/3", "2/3", -0.0814], ["Ru", "2a", 0, 0, 0], ["Ru", "6h", 0.1754, 0.3508, 0.25]], "relaxed_in": "r²SCAN", "starting_structure": "a guess, made by putting other elements into another crystal's structure, and relaxing or resizing it with learned potentials"}, "values": {"plasma_frequency_eV": 3.93, "rms_fermi_velocity_1e5_m_per_s": 2.84, "resistivity_times_mean_free_path_1e-16_ohm_m2": 10.0, "lowest_plasma_frequency_eV": 3.68, "highest_plasma_frequency_eV": 4.05, "resistivity_times_mean_free_path_along_best_axis_1e-16_ohm_m2": 9.77, "resistivity_times_mean_free_path_along_worst_axis_1e-16_ohm_m2": 10.7}, "ground_state": {"method": "r²SCAN", "program": "dft", "energy_above_hull_meV_per_atom": 282, "magnetic_order": "none"}, "notes_on_the_results": {"notes": ["The plasma frequency is 4.05 eV in the ab plane and 3.68 along c, with a root mean square of 3.93. On their own k-mesh, these sums have 1.09 states per eV and atom at the Fermi level.", "The resistivity times λ is 9.77 × 10⁻¹⁶ Ω m² in the ab plane and 10.7 along c, with a harmonic mean of 10.0.", "The remaining notes are on the crystal's structure and ground state.", "The crystal's relaxation moved far from the starting structure."]}, "run_times": {"this_property": ["r²SCAN single point with band energies (12 atoms, 320 k-points, bands at 48 k-points): 47 s on 4 vCPUs (Intel Xeon).", "r²SCAN single point with band energies, 14 runs (12 atoms, 320 k-points): from 8 s (bands at 259 k-points) to 76 s (bands at 1,033 k-points) on 16 vCPUs (Intel Xeon), summing to 8.9 min.", "BoltzTraP2, band interpolation and Boltzmann transport, 5 runs (12 atoms, 9 bands): from 4 s (48 irreducible k-points) to 28 s (1,524 irreducible k-points) on 4 vCPUs (AMD EPYC), summing to 53 s.", "BoltzTraP2, band interpolation and Boltzmann transport (12 atoms, 9 bands, 4,131 irreducible k-points): 93 s on 32 vCPUs (AMD EPYC).", "Together these used 3.3 vCPU-hours."]}}